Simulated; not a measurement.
{"material": "amorphous Si₇₉Sc₂₁ oxynitride with 19% N", "family": "silicate, aluminate and oxynitride glasses", "design": {"Al": 0, "Mg": 0, "Sr": 0, "La": 0, "Y": 0, "Sc": 21, "Ta": 0, "Ti": 0, "nitrogen": 19}, "nominal_atomic_percent": {"Si": 28.93, "Sc": 7.69, "O": 51.34, "N": 12.04}, "method": "One small cell of this glass, which a learned potential quenched from the melt. r²SCAN in the DFT code relaxed the atoms without spin, in a cell whose volume the potential had set, and HSE06 was run on the result. A gap lies between a cell's highest filled and lowest empty levels at Γ, so tail and defect states count. The formation energy is from the elements' crystals and O₂ and N₂ molecules, with no correction. The quench is many orders of magnitude faster than any real melt's, and the glass has no hydrogen or pores, so a deposited film may be denser or lighter. This composition may crystallise, unmix or lose nitrogen when it is really melted.", "check_against_measurements": "None of these values has been checked against measurements.", "atoms_in_the_cell": {"N": 10, "O": 42, "Sc": 6, "Si": 24}, "shows_crystalline_order": false, "formation_energy_ev_per_atom": -2.605, "r2scan_gap_ev": 3.58, "hse06_gap_ev": 4.696, "relaxation": {"converged": true, "steps": 9, "energy_change_ev": -0.133, "largest_force_left_ev_per_angstrom": 0.023}, "structure_from_the_learned_potential": {"cubic_cell_side_angstrom": 10.328, "positions_angstrom": {"N": [[5.071, 0.574, 4.697], [2.949, 6.914, 5.439], [3.836, 1.17, 7.377], [3.321, 9.524, 5.594], [7.495, 8.979, 0.743], [0.132, 7.386, 3.741], [8.766, 10.038, 8.319], [0.211, 8.031, 1.285], [6.963, 4.09, 0.541], [7.063, 1.265, 10.237]], "O": [[7.448, 7.243, 9.083], [2.702, 4.344, 5.118], [2.639, 1.847, 4.824], [9.716, 2.169, 7.316], [8.827, 5.832, 1.677], [3.658, 5.948, 2.949], [9.724, 1.891, 4.115], [0.016, 6.577, 9.087], [0.826, 3.972, 9.342], [6.606, 1.369, 7.51], [8.75, 0.49, 2.164], [4.976, 5.919, 8.128], [4.707, 2.833, 3.57], [6.259, 0.782, 2.348], [3.172, 5.384, 0.408], [8.38, 3.585, 5.62], [8.101, 4.264, 8.134], [8.043, 3.681, 3.025], [4.605, 2.411, 0.645], [6.061, 8.69, 6.102], [1.26, 0.373, 7.976], [1.132, 5.608, 2.014], [2.547, 8.275, 2.884], [4.913, 8.11, 3.873], [3.631, 0.783, 2.235], [4.904, 3.434, 6.463], [2.841, 8.693, 7.974], [10.316, 4.46, 4.162], [5.061, 7.626, 10.321], [0.808, 8.389, 6.122], [8.766, 7.422, 5.974], [1.895, 2.232, 0.66], [5.562, 3.181, 8.877], [9.194, 9.676, 4.647], [10.112, 1.506, 9.779], [6.241, 9.447, 8.736], [9.716, 3.428, 1.101], [0.057, 4.76, 7.001], [2.259, 5.692, 7.87], [2.566, 3.665, 2.614], [0.767, 10.178, 3.026], [3.226, 0.296, 9.904]], "Sc": [[3.589, 6.701, 9.347], [6.659, 5.168, 9.041], [9.326, 8.122, 9.988], [1.061, 5.597, 5.247], [3.901, 5.175, 6.596], [7.582, 8.384, 7.217]], "Si": [[1.002, 8.626, 2.657], [10.057, 0.889, 8.278], [2.436, 8.325, 6.326], [6.443, 8.315, 9.962], [6.1, 2.707, 0.06], [9.123, 3.395, 4.187], [9.088, 3.65, 7.053], [10.195, 6.581, 2.155], [4.946, 1.252, 3.146], [7.237, 0.466, 8.725], [0.485, 2.81, 0.099], [0.757, 5.314, 8.449], [9.64, 0.433, 3.489], [2.674, 5.137, 1.904], [3.625, 0.859, 5.655], [7.392, 0.242, 1.304], [3.17, 3.203, 4.041], [4.995, 9.231, 5.057], [5.218, 2.276, 7.52], [3.301, 1.438, 0.775], [9.829, 8.233, 5.103], [3.499, 7.309, 3.799], [8.342, 4.225, 1.525], [2.835, 0.072, 8.335]]}}, "structure_relaxed_by_dft": {"cubic_cell_side_angstrom": 10.328, "positions_angstrom": {"N": [[5.091, 0.571, 4.696], [2.95, 6.937, 5.449], [3.852, 1.153, 7.366], [3.299, 9.528, 5.546], [7.507, 8.976, 0.719], [0.151, 7.359, 3.784], [8.773, 10.051, 8.295], [0.166, 8.029, 1.329], [6.987, 4.079, 0.532], [7.071, 1.262, 10.238]], "O": [[7.406, 7.231, 9.094], [2.732, 4.343, 5.107], [2.655, 1.852, 4.813], [9.726, 2.185, 7.311], [8.835, 5.806, 1.691], [3.633, 5.942, 2.99], [9.74, 1.881, 4.136], [10.315, 6.594, 9.043], [0.787, 3.986, 9.319], [6.612, 1.382, 7.51], [8.751, 0.498, 2.166], [4.967, 5.882, 8.161], [4.716, 2.834, 3.56], [6.244, 0.767, 2.327], [3.208, 5.35, 0.431], [8.378, 3.592, 5.603], [8.141, 4.298, 8.114], [8.031, 3.63, 3.013], [4.62, 2.408, 0.66], [6.01, 8.67, 6.121], [1.262, 0.392, 7.978], [1.147, 5.634, 1.986], [2.549, 8.267, 2.876], [4.921, 8.109, 3.854], [3.618, 0.797, 2.239], [4.908, 3.432, 6.464], [2.844, 8.715, 7.968], [10.303, 4.464, 4.121], [5.015, 7.69, 10.312], [0.807, 8.422, 6.14], [8.766, 7.439, 6.02], [1.907, 2.258, 0.625], [5.566, 3.177, 8.884], [9.171, 9.661, 4.653], [10.106, 1.515, 9.766], [6.244, 9.458, 8.723], [9.733, 3.412, 1.116], [0.074, 4.774, 6.954], [2.264, 5.706, 7.9], [2.552, 3.663, 2.618], [0.767, 10.156, 3.072], [3.234, 0.315, 9.897]], "Sc": [[3.604, 6.687, 9.388], [6.689, 5.149, 9.036], [9.295, 8.099, 10.028], [1.092, 5.562, 5.196], [3.895, 5.17, 6.623], [7.538, 8.376, 7.205]], "Si": [[0.997, 8.607, 2.69], [10.055, 0.904, 8.267], [2.433, 8.344, 6.326], [6.416, 8.333, 9.955], [6.11, 2.702, 0.061], [9.12, 3.38, 4.179], [9.106, 3.659, 7.031], [10.185, 6.561, 2.199], [4.954, 1.254, 3.149], [7.244, 0.47, 8.721], [0.484, 2.818, 0.079], [0.745, 5.331, 8.42], [9.637, 0.42, 3.503], [2.682, 5.135, 1.925], [3.631, 0.854, 5.638], [7.396, 0.233, 1.305], [3.184, 3.197, 4.031], [4.978, 9.222, 5.042], [5.224, 2.277, 7.523], [3.307, 1.453, 0.778], [9.826, 8.231, 5.134], [3.501, 7.323, 3.811], [8.354, 4.207, 1.528], [2.841, 0.087, 8.33]]}}, "run_times": ["a learned potential's quench at 7 K/ps in LAMMPS, 4 melts to a run, 4 runs (396 to 401 atoms): 3,488 to 4,050 s each on 4 vCPUs (AMD EPYC, Intel Xeon).", "a learned potential's quench of 6 small cells in LAMMPS (82 atoms): 240 s on 4 vCPUs (AMD EPYC).", "r²SCAN relaxation, 6 runs (79 to 82 atoms): 25 to 121 s each on 16 vCPUs (AMD EPYC, Intel Xeon).", "r²SCAN single point, 6 runs (79 to 82 atoms): 5 to 19 s each on 16 vCPUs (AMD EPYC, Intel Xeon).", "HSE06 single point, 6 runs (79 to 82 atoms): 16 to 45 s each on 16 vCPUs (AMD EPYC, Intel Xeon)."]}